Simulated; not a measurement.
{"title": "Diffusion of Co through RhSi, as an interstitial", "series": ["Co in silicides, between the sites", "Guests in RhSi, between the sites"], "method": "Plane-wave PAW DFT in our DFT code, in a neutral periodic cell of the ideal crystal, of fixed size, at 0 K, with no zero-point energy or spin–orbit coupling. The learned potential PET-OMat-S 1.0 proposed starting structures, and gives none of the values. r²SCAN relaxed them with quicker settings: a 2×2×2 k-mesh, a smearing of 0.2 eV, coarser grids, larger cores for a host's late metals, and plane waves that fade out around 390 eV. r²SCAN's energies are single points at those structures, on a 6×6×5 mesh (interpolated from a coarser one) with that cutoff at 510 eV and a search for lower electronic and magnetic states, and are extrapolated from a smearing of 0.1 eV to none. PBEsol, RPBE and optB86b-vdW gave single points on the coarse mesh, with spin only where r²SCAN has moments and with those structures stretched to each one's own lattice, and take r²SCAN's correction for the mesh.", "search": "The potential found 10 forms and tried 47 paths between them. r²SCAN then made 13 relaxations, screened the saddles that could matter by single points, and made 6 climbing-image elastic bands, from bent starts. No saddle's vibrations were calculated. The search lets the guest push out a host atom that stays near, but adds no other defect to the ideal crystal. This is diffusion through the perfect lattice, while in a real film grain boundaries are often much faster.", "definitions": "The migration barrier is the highest saddle of the lowest path found on which the guest can travel without end, over the defect's lowest form. The highest saddle over the guest's own element is the solution energy plus the barrier. The guest comes from hexagonal close-packed Co, whose atoms' moments, in μB, are 1.8 in r²SCAN, 1.6 in PBEsol, 1.6 in RPBE and 1.6 in optB86b-vdW. A relaxation volume is by how much the defect would swell the crystal at a fixed shape (which the bulk modulus also assumes), and directions are on the conventional cell's three axes.", "known_errors": "Interstitials' barriers in compounds haven't been checked against measurements. In tests, a final mesh 1.6 times as dense moved 9 barriers by 0.01 eV on average (0.4% of their size, and 0.03 eV at most), and 21 vacancies' formation energies by 0.03 eV on average (1.4% of their size, and 0.13 eV at most). Cells of twice the size moved 14 barriers by 0.09 eV on average (3.0% of their size, and 0.39 eV at most), and 12 vacancies' formation energies by 0.07 eV on average (2.3% of their size, and 0.29 eV at most). VASP in our DFT code's place moved 7 barriers by 0.01 eV on average (0.3% of their size, and 0.02 eV at most), and 4 vacancies' formation energies by 0.01 eV on average (0.3% of their size, and 0.02 eV at most). The search can miss a lower path or form. Of 53 routes that a test searched again, twice as hard and with other potentials, 4 ended with a saddle or a resting form over 0.1 eV lower, and 2 with one that much higher, by up to 23% of the barrier. ", "host": {"name": "RhSi", "structure": "MnP type", "space_group": "Pnma (62)", "r²SCAN lattice constants, Å": [5.545, 3.092, 6.376], "r²SCAN bulk modulus, GPa": 218, "supercell": "96 sites, at least 11.26 Å from their images", "formation energy, eV per atom": {"r²SCAN": -0.85, "PBEsol": -0.89, "RPBE": -0.79, "optB86b-vdW": -0.78}, "r²SCAN mean Bader charges, e": {"Rh": -0.81, "Si": 0.81}, "r²SCAN chemical potentials, in eV from the pure elements'": {"Rh-rich": {"Rh": 0.0, "Si": -1.69}, "Si-rich": {"Rh": -1.69, "Si": 0.0}}}, "values": {"migration barrier, eV": {"r²SCAN": 1.54, "PBEsol": 1.88, "RPBE": 1.63, "optB86b-vdW": 1.84}, "solution energy, eV": {"r²SCAN": 1.75, "PBEsol": 1.63, "RPBE": 1.57, "optB86b-vdW": 1.5}, "highest saddle over the guest's own element, eV": {"r²SCAN": 3.3, "PBEsol": 3.5, "RPBE": 3.2, "optB86b-vdW": 3.34}, "directions": "That barrier is for travel along [0 1 0] or any equivalent.", "migration barrier within the (1 0 0) plane or any equivalent, eV": {"r²SCAN": 2.08, "PBEsol": 2.75, "RPBE": 2.33, "optB86b-vdW": 2.63}, "migration barrier in all three dimensions, eV": {"r²SCAN": 2.16, "PBEsol": 2.75, "RPBE": 2.33, "optB86b-vdW": 2.63}, "agreement": "r²SCAN, PBEsol, RPBE and optB86b-vdW put the migration barrier from 1.54 to 1.88 eV, a spread of 22% of r²SCAN's value."}, "rates": {"about": "Each is log₁₀ of a rate in s⁻¹, as ν exp(−E/kT) with that functional's energy. ν is 5.3 THz, the frequency in a sine-shaped well of the limiting hop's r²SCAN height, length and mass. That leaves out the entropy and the number of equivalent hops, which can add two or more decades, and an error of 0.1 eV is 0.75 decades at 400 °C.", "one interstitial's passages over the highest saddle": {"100 °C": {"r²SCAN": -8.1, "PBEsol": -12.6, "RPBE": -9.3, "optB86b-vdW": -12.1}, "400 °C": {"r²SCAN": 1.2, "PBEsol": -1.3, "RPBE": 0.5, "optB86b-vdW": -1.0}, "800 °C": {"r²SCAN": 5.5, "PBEsol": 3.9, "RPBE": 5.1, "optB86b-vdW": 4.1}}}, "the lowest form, in r²SCAN": {"form": "The guest lies off the sites, 1.83 Å from the nearest.", "guest's nearest atoms' distances, Å": {"Si": [2.11, 2.11, 2.2, 2.27], "Rh": [2.5, 2.5, 2.54, 2.54, 2.55, 2.71]}, "guest's Bader charge, e": -0.84, "guest's Bader volume, Å³": 11.1, "guest's moment, μB": 1.0, "relaxation volume, Å³": 12.2, "atoms around the guest (x y z from it, Å)": "Si 0.07 1.81 -1.07; Si 0.07 -1.81 -1.07; Si 2.20 0.00 -0.14; Si -0.65 0.00 2.17; Rh 1.09 1.80 1.35; Rh 1.09 -1.80 1.35; Rh -1.70 1.75 0.70; Rh -1.70 -1.75 0.70; Rh -1.69 0.00 -1.90; Rh 1.08 0.00 -2.49; Si -3.38 0.00 -0.19"}, "the highest saddle, in r²SCAN": {"on a hop in which": "an atom of Si moves 1.8 Å and the guest moves 1.72 Å", "guest's nearest atoms' distances, Å": {"Si": [2.2, 2.2, 2.56, 2.74], "Rh": [2.39, 2.48, 2.62, 2.62]}, "guest's Bader charge, e": -0.08, "guest's Bader volume, Å³": 11.6, "guest's moment, μB": 1.56, "relaxation volume, Å³": 14.3, "atoms around the guest (x y z from it, Å)": "Si -1.99 -0.88 -0.30; Si 0.35 0.61 2.09; Rh -0.89 0.71 -2.10; Rh 1.99 0.67 -1.33; Si 0.16 -2.52 0.40; Rh 1.91 -1.06 1.44; Rh -0.92 -1.28 2.09; Si -1.80 2.04 -0.29; Si 0.87 -0.86 -2.83; Rh -0.85 -2.35 -1.85; Rh -0.92 2.45 1.95; Rh 1.87 2.28 1.41; Rh 1.92 -2.36 -1.24"}, "path": {"about": "Energies here are r²SCAN's with the quicker settings, over form A, which is the lowest with the final ones. These hops can be repeated without end, and each round advances the guest by 3.09 Å along [0 1 0] on average.", "forms": {"A": {"energy, eV": 0.0, "form": "The guest lies off the sites, 1.83 Å from the nearest."}, "B": {"energy, eV": 1.34, "form": "The guest is on a site of Si, 0.32 Å from its centre. An atom of Si lies off the sites, 2.17 Å from the guest."}}, "hops": [{"from": "A", "to": "B", "in which": "an atom of Si moves 1.8 Å and the guest moves 1.72 Å", "top, eV": 1.55}, {"from": "B", "to": "A", "in which": "an atom of Si moves 1.8 Å and the guest moves 1.72 Å", "top, eV": 1.55}]}, "run_times": ["r²SCAN relaxation of the perfect supercell, in our DFT code (96 atoms): 36 s on 16 vCPUs (AMD EPYC).", "r²SCAN single points at the full cutoff, on the fine mesh with a search for lower electronic states, and on the coarse mesh, in our DFT code, 5 runs (96 to 97 atoms): 32 to 72 s each on one H100.", "single points in PBEsol, RPBE, optB86b-vdW, in our DFT code, 2 runs (96 to 97 atoms): 10 to 81 s each on one H100.", "relaxations of a reference crystal or molecule in each functional, in our DFT code, 8 runs (1 to 8 atoms): 6 to 96 s each on 8 vCPUs (AMD EPYC, AMD EPYC 9755).", "a search for forms and paths with the learned potential PET-OMat-S 1.0, which only proposes structures (97 atoms): 444 s on 8 vCPUs (Intel Xeon).", "a stretch of the search for the lowest path, which is many r²SCAN relaxations and elastic bands, in our DFT code (97 atoms): 344 s on one H100."]}